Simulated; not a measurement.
{"formula": "ZrS2", "space_group": "P-3m1", "property": "effective masses", "method": {"name": "r²SCAN+rVV10 without spin–orbit coupling or phonons, as the bare bands' conductivity masses, averaged over each edge's carriers at 300 K", "program": "The DFT code and BoltzTraP2 26.3.1", "known_error": "In our tests against HSE06 with spin–orbit coupling, r²SCAN's mean masses were 8% off for the electrons of 12 semiconductors and 13% off for the holes of nine, which were mostly too light."}, "notes": ["A carrier's mass is the harmonic mean over directions.", "The distance to the next band is the least at one k-point, among the states within 0.1 eV of the edge.", "Coordinates of k are in the reciprocal axes of the conventional cell.", "The remaining notes are on the crystal's structure and ground state.", "A crystal with this formula and space group has been made, but this one began from another, predicted structure, and needn't have the same arrangement of atoms.", "The gap in r²SCAN+rVV10 is typically 20 to 30% too narrow, by our tests."], "structure": {"cell": {"a": 3.674, "c": 5.862}, "sites": [["Zr", "1a", 0, 0, 0], ["S", "2d", "1/3", "2/3", 0.2461]], "relaxed_in": "r²SCAN+rVV10", "starting_structure": "a guess, made by putting other elements into another crystal's structure, and relaxing or resizing it with learned potentials"}, "values": {"electron_mass_mₑ": 0.73, "electron_masses_by_direction_mₑ": {"in the ab plane": 0.55, "along c": 2.0}, "electron_density_of_states_mass_mₑ": 2.1, "effective_density_of_conduction_states_at_300_K_per_cm3": 7.7e+19, "conduction_bottom_at": "L", "distance_to_the_next_conduction_band_eV": 2.15, "hole_mass_mₑ": 0.81, "hole_masses_by_direction_mₑ": {"in the ab plane": 2.7, "along c": 0.34}, "hole_density_of_states_mass_mₑ": 2.9, "effective_density_of_valence_states_at_300_K_per_cm3": 1.2e+20, "valence_top_at": "near k = (0.06, 0.03, 0)", "distance_to_the_next_valence_band_eV": 0.11}, "ground_state": {"method": "r²SCAN+rVV10", "program": "dft", "energy_above_hull_meV_per_atom": 0, "magnetic_order": "none"}, "notes_on_the_results": {"notes": ["The remaining notes are on the crystal's structure and ground state.", "The crystal's relaxation began in space group P-3m1 with 9 atoms in the primitive cell, and ended within 0.03 Å of a smaller cell in that group."]}, "run_times": {"this_property": ["r²SCAN+rVV10 single point with band energies, 6 runs (3 atoms, 144 k-points): from 5 s (bands at 94 k-points) to 7 s (bands at 320 k-points) on 4 vCPUs (AMD EPYC), summing to 35 s.", "BoltzTraP2, band interpolation and Boltzmann transport (3 atoms, 4 bands, 592 irreducible k-points): 12 s on 4 vCPUs (Intel Xeon).", "Together these used 3.1 vCPU-minutes."]}}